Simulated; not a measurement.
{"formula": "CePa4O10", "space_group": "I4/mmm", "property": "magnetic ground state among collinear orders", "method": {"name": "r²SCAN", "program": "dft", "known_error": "On compounds of Ce, Yb and the actinides in our tests, it told rightly whether a magnet has a net moment or is an antiferromagnet in 29 of 41, and gave moments to 30 of 43 that have no magnetic order. Its competing phases and elements may have used any of our builds. Put on one zero, their energies agreed within 0.13 meV per atom in nine of ten, but about one magnetic run in fifty ended in another state."}, "notes": ["The moments are spins alone, and a site's is that within a sphere whose radius is about 0.4 of its atom's shortest bond.", "A label such as Pa1 counts that element's sites, in the structure's order.", "The values with spin–orbit coupling rest on a further run, with no atom moved and the spins started along c. All the others leave it out. A small change in Ce's spin doesn't show that the coupling matters little.", "Few compounds of Pa have been made, so a missing competing phase is likelier than usual.", "r²SCAN leaves the 4f electron of trivalent Ce at the Fermi level, which can make an insulator a metal. A partly filled 4f shell has several states in r²SCAN, and a calculation can end in one that is up to 0.1 eV per atom above the lowest.", "r²SCAN can give a metal moments that are too large, or that the real one lacks, and can choose the wrong order.", "The moment on Ce is the spin alone, without the orbital moment, which opposes the spin and is usually larger."], "caution": "Some of these results are doubtful; see the notes after them.", "values": {"magnetic_order": "antiferromagnetic", "kind_of_order_is_decided_in_this_method": false, "net_moment_μB_per_formula_unit": 0.0, "site_moments_μB": {"Ce": [0.84, -0.84], "Pa1": [0.23, -0.23], "Pa2": [0.08, -0.08]}, "with_spin_orbit": {"sizes_of_spin_moments_μB": {"Ce": 0.82, "Pa": 0.01}}, "without_it_on_the_same_k_points": {"sizes_of_spin_moments_μB": {"Ce": 0.84, "Pa": {"from": 0.07, "to": 0.21}}}, "list_of_orders": [{"order": "parallel spins (0.6 μB on Pa)", "energy_meV_per_magnetic_atom": 0}, {"order": "spins opposed in none of the Pa1–Pa1 pairs at 3.86 Å, none of the Pa2–Pa2 pairs at 3.86 Å, all of the Pa1–Pa1 pairs at 3.88 Å and none of the Ce–Pa1 pairs at 5.49 Å (0.4 μB on Pa)", "energy_meV_per_magnetic_atom": 5.6}, {"order": "spins opposed in half of the Pa1–Pa1 pairs at 3.86 Å, half of the Pa2–Pa2 pairs at 3.86 Å, half of the Pa1–Pa1 pairs at 3.88 Å and none of the Ce–Pa1 pairs at 5.49 Å (0.3 μB on Pa)", "energy_meV_per_magnetic_atom": 14.9}, {"order": "Ce opposed to Pa (spins opposed in none of the Pa1–Pa1 pairs at 3.86 Å, none of the Pa2–Pa2 pairs at 3.86 Å, none of the Pa1–Pa1 pairs at 3.88 Å and all of the Ce–Pa1 pairs at 5.49 Å) (0.2 to 0.6 μB on Pa)", "energy_meV_per_magnetic_atom": 48}, {"order": "spins opposed in all of the Pa1–Pa1 pairs at 3.86 Å, all of the Pa2–Pa2 pairs at 3.86 Å, half of the Pa1–Pa1 pairs at 3.88 Å and all of the Ce–Pa1 pairs at 5.49 Å (0.3 μB on Pa)", "energy_meV_per_magnetic_atom": 68}]}, "structure": {"cell": {"a": 3.853, "c": 27.444}, "sites": [["Ce", "2a", 0, 0, 0], ["Pa", "4e", 0, 0, 0.2004], ["Pa", "4e", 0, 0, 0.4004], ["O", "4d", 0, 0.5, 0.25], ["O", "8g", 0, 0.5, 0.0548], ["O", "8g", 0, 0.5, 0.1511]], "relaxed_in": "r²SCAN", "starting_structure": "a guess, made by putting other elements into another crystal's structure, and relaxing or resizing it with learned potentials"}, "ground_state": {"method": "r²SCAN", "program": "dft", "energy_above_hull_meV_per_atom": 18}, "notes_on_the_results": {"notes": ["By their coarse meshes of k-points, the list's energies can be several meV off.", "The magnetic order is undecided, since the lowest states are too close to rank with confidence. One of them has a net moment of 4.0 μB per formula unit, and the values are for another. Spins are opposed in half of the Ce–Ce pairs at 3.85 Å and in all at 5.45 Å. The spins form alternating (101) layers, 3.8 Å apart.", "This is the lowest state found from 24 collinear starts. The list's distances and energies, per Ce, are from rougher runs with fewer k-points, on the structure relaxed from parallel spins. The order that ends lowest has half of Pa1–Pa1 at 3.86 Å, half at 3.88 Å and none of Ce–Pa1 at 5.49 Å opposed. With the two compared states relaxed and with the full k-points, this state lies 2.5 meV per Ce below parallel spins. The list leaves out further states, from +18.3 up.", "In its magnetic order, a distortion shifts atoms by up to 0.01 Å, which is averaged out in the structure that is given.", "r²SCAN puts the filled 5f levels of protactinium too high and the empty ones too low, which can close a gap. Such salts are usually insulators, so the real crystal may well have a gap.", "Spin–orbit coupling takes the ground state's density of states at the Fermi level from 0.63 to 0.82 per eV per atom. So large a change may come from a sharp peak, and is then unreliable."]}}